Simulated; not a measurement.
{"reaction": "Rh(C2H4)(acac) + SiH4 → RhH(C2H4)(SiH3)(acac)", "what": "Oxidative addition in the gas: the metal inserts into the Si–H bond of SiH4.", "abbreviations": {"acac": "acetylacetonate, C5H7O2"}, "about": "One reaction of two uncharged molecules in the gas. The first is a precursor for atomic layer or chemical vapour deposition, a fragment of one or the product of its earlier exchanges, and the other a co-reactant, etchant, by-product or radical that it may meet. Such reactions run where doses overlap, and are only analogues of those on a surface. The reaction was listed by rule, so the same pair may react faster in another way, and its molecules may never have been made. Each is taken as a monomer, though some, such as BH3 and many of Al's, dimerise. Formulas show which atoms are joined, and no multiple bonds.", "method": {"program": "PySCF 2.15.1, in Gaussian basis sets with density fitting. Elements beyond Kr have scalar-relativistic core potentials, and lighter ones no relativity.", "search": "The learned potential OrbMol-v2 searched each molecule's shapes, conformers and spins. It sought the path from random guesses with the bonds half made, and by drawing the free molecules together, and followed each saddle down on both sides. Isomers of one complex are taken to interconvert freely.", "structures": "The lowest few forms of each molecule and the lowest path's saddles were relaxed in ωB97X-D3(BJ), in def2-TZVP with def2-SVP on C and H. So were that path's intermediates, and the reactants' complex and the deepest one where the potential binds them by over 34 kJ/mol, in one whole spin. That functional also gave the harmonic vibrations (by finite differences), the dipoles, the Mayer bond orders and the Hirshfeld charges, whose free atoms are spherical, spin-restricted Hartree–Fock ones.", "energies": "Single points on those structures in def2-TZVPD, with no counterpoise correction. ωB97M-V is the main method, and each molecule has the spin that is lowest in it. Open shells are unrestricted, and so is a singlet saddle, pair's complex or molecule with a partly filled d shell, where ωB97X-D3(BJ) finds that lower. Those states were tested for stability only in that functional, from which the others start. The d⁰ molecules of Cr, Ru and Os were tested too, unless a doubt says otherwise, but are taken as open shells only where all four functionals prefer that by 8 kJ/mol or more, since exact exchange favours it. Other singlet molecules are restricted and untested. r²SCAN has no exact exchange, and usually puts barriers too low. Spin–orbit coupling is left out, but for the levels of free O, OH and halogen atoms, which are from separate first-order PBE0 runs in our DFT code.", "thermal_terms": "Ideal gases at 1 bar, of rigid rotors with unscaled harmonic vibrations, each in one conformer. The entropy of modes under about 100 cm⁻¹ is damped by Grimme's formula. All the methods share these terms.", "rates": "Transition-state theory from the free reactants over each saddle, with Eckart's tunnelling. That is in series with their meeting, as hard spheres 5 Å across, and with the products' parting, by detailed balance with such a meeting (or for a single product, with its falling apart at kT/h). They're forward rates, in the limit of high pressure, with any complex in a steady state. An error of 10 kJ/mol changes one eightfold at 300 °C. The shared entropies' error can be tenfold too, and isn't in the spread."}, "known_errors": ["Against measurements on small molecules, ωB97M-V missed three of our five marks. Its reaction enthalpies are off by 7 kJ/mol on average (8%) in 27 cases with no transition metal, which passed, and by 20 (24%) in 14 with one, which missed. Its 16 rates of abstraction are off threefold on average, which passed. Its 12 other rates are off twentyfold, and their changes between like cases by 106%, which missed. The worst are its only two of transition metals: Ti(NMe2)4 with NH3 is ten million times too slow, for no known reason, and Fe(CO)4 with H2, which changes spin, 20,000 times too fast. Its 20 activation energies are off by 7 kJ/mol (42%), which missed. In that order CCSD(T), which lacks that Ti case, is off by 6%, 16%, elevenfold, eightfold and 21%. Four more cases have no calculated rate. Nearly all the rates are of silanes and germanes, and none is of Mo, W, Ru, Rh or Ir, nor of an exchange between centres, a silylation, an addition to an oxo or a transfer of O.", "In 47 random cases with a rate, most of them small, a separate search from other random starts gave one over ten times higher in 1 (2%), by 300,000 times, and over ten times lower in 2.", "DFT refines only the potential's lowest saddle for a stage, unless that fails. "], "molecules": {"Rh(C2H4)(acac)": {"spin": "singlet", "other_spins_over_it_kJ_mol": {"triplet": {"ωB97M-V": 33.1, "PW6B95-D3(BJ)": 39.2, "PBE0-D3(BJ)": 32.6, "r²SCAN-D4": 37.9}}, "charges_e": ["Rh +0.33"], "dipole_D": 1.58, "symmetry_number": 1}, "SiH4": {"spin": "singlet", "reacting_bonds": ["Si–H 1.48 Å, order 0.96"], "charges_e": ["Si +0.29"], "dipole_D": 0.0, "symmetry_number": 12}, "RhH(C2H4)(SiH3)(acac)": {"spin": "singlet", "reacting_bonds": ["Rh–Si 2.29 Å, order 0.84", "Rh–H 1.57 Å, order 0.61"], "charges_e": ["Rh +0.30"], "dipole_D": 2.56, "symmetry_number": 1}}, "the_parted_bond_in_the_product": "Si–H 1.82 Å, order 0.37", "reaction_enthalpy_at_298_K_kJ_mol": {"ωB97M-V": -145.1, "PW6B95-D3(BJ)": -145.0, "PBE0-D3(BJ)": -157.9, "r²SCAN-D4": -173.1, "range": "28.1 kJ/mol, 18% of their mean size", "signs": "agree"}, "of_which_zero_point_kJ_mol": 11.8, "reaction_entropy_at_298_K_J_mol_K": -148.9, "ωB97M-V_reaction_free_energy_at_1_bar_kJ_mol": {"100 °C": -89.3, "200 °C": -74.1, "300 °C": -59.1, "400 °C": -44.3}, "paths": [{"whole_spin": "singlet", "tries": 76, "path": "The lowest found. A lower one may exist.", "stages": [{"no_saddle_in_DFT": "On the potential the free reactants can fall together into the product with no barrier. ωB97X-D3(BJ) single points at 23 places on that approach, from +4 to -168 kJ/mol over those molecules in their lowest spins, rise by 4 kJ/mol, so there may be a barrier of up to about that, but a search from their top found no saddle of this reaction."}]}], "rates": {"no_saddle": "The methods enter only by the reaction's free energy, so their agreement says nothing of the rate's error.", "°C": [100, 200, 300, 400], "log10_rate_constant_cm3_per_molecule_and_s": {"hard spheres": [-9.4, -9.3, -9.3, -9.3]}, "ωB97M-V_log10_chance_per_collision": [0.0, 0.0, 0.0, 0.0], "ωB97M-V_limited_at_300_°C_by": "the reactants' meeting, so this is only a ceiling, and the need to line up can make the real rate far lower"}, "doubts": ["A single product has to lose its energy in collisions, so at a reactor's low pressure the rate can be far lower, or the product may fall apart in another way.", "Some of these results are doubtful; see the notes after them."], "notes_on_the_results": {"doubts": ["A stage of the singlet path has no saddle in DFT, and its rate takes that stage to be no bottleneck.", "In the product the parted bond is only 0.34 Å longer than it was, so some of it remains, as a bridge or as in a σ complex."]}, "run_times": ["search over shapes, conformers and spins, with the learned potential OrbMol-v2, 2 runs (5 to 21 atoms): 13 to 115 s each on 4 vCPUs (AMD EPYC, Intel Xeon).", "ωB97X-D3(BJ) relaxations and vibrations, and single points in four functionals, in PySCF (21 atoms): 4,312 s on 8 vCPUs (AMD EPYC).", "ωB97X-D3(BJ) relaxations and vibrations, and single points in four functionals, in PySCF (5 atoms): 24 s on 4 vCPUs (AMD EPYC).", "search over shapes, conformers and spins, with the learned potential OrbMol-v2 (26 atoms): 137 s on 16 vCPUs (AMD EPYC).", "ωB97X-D3(BJ) relaxations and vibrations, and single points in four functionals, in PySCF (26 atoms): 1,878 s on 16 vCPUs (AMD EPYC).", "search for a reaction's path, with the learned potential OrbMol-v2 (26 atoms): 1,199 s on 16 vCPUs (AMD EPYC).", "ωB97X-D3(BJ) single points along a path, and a saddle search from its top, in PySCF (26 atoms): 6,378 s on 16 vCPUs (AMD EPYC)."]}